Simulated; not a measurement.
{"formula": "Rb2Mo2O7", "space_group": "P-1", "property": "effective masses", "method": {"name": "r²SCAN without spin–orbit coupling or phonons, as the bare bands' conductivity masses, averaged over each edge's carriers at 300 K", "program": "The DFT code and BoltzTraP2 26.3.1"}, "notes": ["A carrier's mass is the harmonic mean over directions.", "The distance to the next band is the least at one k-point, among the states within 0.1 eV of the edge.", "A density-of-states mass gives the effective density of states at 300 K, and can lie under the conductivity mass where a band isn't parabolic.", "Coordinates of k are in the reciprocal axes of the conventional cell.", "The remaining notes are on the crystal's structure and ground state.", "In a wide-gap oxide of Ti, V, Nb, Ta, Mo or W, the gap in r²SCAN is typically 0 to 15% below the measured edge of absorption, by our tests."], "caution": "Some of these results are doubtful; see the notes after them.", "structure": {"cell": {"a": 7.329, "b": 7.367, "c": 7.75, "alpha": 81.34, "beta": 68.96, "gamma": 86.76}, "sites": [["Rb", "2i", 0.1769, 0.3241, 0.3522], ["Rb", "2i", 0.2607, 0.8793, 0.0579], ["Mo", "2i", 0.2668, 0.4103, 0.7927], ["Mo", "2i", 0.336, 0.8483, 0.5458], ["O", "2i", 0.0173, 0.4025, 0.8343], ["O", "2i", 0.1347, 0.9542, 0.6914], ["O", "2i", 0.2315, 0.7099, 0.443], ["O", "2i", 0.3263, 0.2794, 0.9725], ["O", "2i", 0.3495, 0.6487, 0.7579], ["O", "2i", 0.3871, 0.3116, 0.5881], ["O", "2i", 0.4517, 0.0311, 0.3576]], "relaxed_in": "r²SCAN", "starting_structure": "a guess, made by putting other elements into another crystal's structure, and relaxing or resizing it with learned potentials"}, "values": {"electron_mass_mₑ": 8.7, "electron_masses_by_direction_mₑ": {"at 4° from b": 4.1, "at 14° from [10−1]": 13, "at 11° from [101]": 40}, "electron_density_of_states_mass_mₑ": 10, "effective_density_of_conduction_states_at_300_K_per_cm3": 8.2e+20, "conduction_bottom_at": "zone-boundary point k = (0.5, 0.5, 0.5)", "distance_to_the_next_conduction_band_eV": 0.08, "hole_mass_mₑ": 14, "hole_masses_by_direction_mₑ": {"at 18° from [1−1−1]": 6.5, "at 7° from [110]": 26, "at 17° from [1−11]": 46}, "hole_density_of_states_mass_mₑ": 12, "effective_density_of_valence_states_at_300_K_per_cm3": 1.1e+21, "valence_top_at": "zone-boundary point k = (0.5, 0.5, 0.5)", "distance_to_the_next_valence_band_eV": 0.0}, "ground_state": {"method": "r²SCAN", "program": "dft", "energy_above_hull_meV_per_atom": 0, "magnetic_order": "none"}, "notes_on_the_results": {"on_the_method": {"known_error": "We have no test on bands as narrow as its electrons' and holes', whose masses depend strongly on the functional, and whose real carriers often hop as small polarons."}}, "run_times": {"this_property": ["r²SCAN single point with band energies, 6 runs (22 atoms, 36 k-points): from 6 s (bands at 2 k-points) to 42 s (bands at 320 k-points) on 16 vCPUs (Intel Xeon), summing to 2.6 min.", "BoltzTraP2, band interpolation and Boltzmann transport (22 atoms, 12 bands, 599 irreducible k-points): 13 s on 4 vCPUs (AMD EPYC).", "Together these used 42 vCPU-minutes."]}}